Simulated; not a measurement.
{"formula": "Co3Ta2S8", "space_group": "Pbam", "property": "plasma frequency and Fermi velocity", "method": {"name": "r²SCAN", "program": "The DFT code and BoltzTraP2 26.3.1", "known_error": "In our tests on 28 metals, its plasma frequencies missed the measured ones by 13% in the median and were mostly too high, most of all in the magnets Fe and FeSn, at 1.7 and 2.6 times the measured."}, "notes": ["BoltzTraP2 interpolated the bands from 1392 irreducible k-points. The sums over the Fermi surface are at 300 K, without spin–orbit coupling. The plasma frequency is Drude's, unscreened. All electrons are taken to have one mean free path λ, which isn't calculated. Correlations that make electrons heavier are left out.", "These are the figures of the magnetic order that is given, and can change much with that order.", "The remaining notes are on the crystal's structure and ground state.", "Without a U, r²SCAN can turn an insulating sulfide or selenide with moments into a metal, as r²SCAN did GaV₄S₈ in our tests, though most such metals had no gap in HSE06 either.", "r²SCAN can give a metal moments that are too large, or that the real one lacks, and can choose the wrong order."], "values": {"plasma_frequency_eV": 0.96, "rms_fermi_velocity_1e5_m_per_s": 1.78, "resistivity_times_mean_free_path_1e-16_ohm_m2": 101, "lowest_plasma_frequency_eV": 0.52, "highest_plasma_frequency_eV": 1.46, "resistivity_times_mean_free_path_along_best_axis_1e-16_ohm_m2": 47.0, "resistivity_times_mean_free_path_along_worst_axis_1e-16_ohm_m2": 278, "spin_polarisation_of_current_percent": -100}, "structure": {"cell": {"a": 10.379, "b": 14.386, "c": 3.276}, "sites": [["Co", "2a", 0, 0, 0], ["Co", "4g", 0.1436, 0.2667, 0], ["Ta", "4h", 0.1897, 0.8751, 0.5], ["S", "4g", 0.0147, 0.8461, 0], ["S", "4g", 0.2125, 1.0011, 0], ["S", "4h", 0.0769, 0.361, 0.5], ["S", "4h", 0.2314, 0.7099, 0.5]], "relaxed_in": "r²SCAN", "starting_structure": "a guess, made by putting other elements into another crystal's structure, and relaxing or resizing it with learned potentials"}, "ground_state": {"method": "r²SCAN", "program": "dft", "energy_above_hull_meV_per_atom": 72, "magnetic_order": "ferromagnetic"}, "notes_on_the_results": {"notes": ["The plasma frequency is 1.46 eV along c, 0.59 along a and 0.52 along b, with a root mean square of 0.96.", "The resistivity times λ is 47.0 × 10⁻¹⁶ Ω m² along c, 214 along a and 278 along b, with a harmonic mean of 101.", "The mean plasma frequency is 0.01 eV for the majority spin and 0.96 eV for the minority spin, which add in squares. In these sums the two spins have 0.00 and 0.21 states per eV and atom. With one relaxation time, the current's spin polarisation is 100%, in favour of the minority spin."]}, "run_times": {"this_property": ["r²SCAN single point with band energies, 18 runs (26 atoms, 192 k-points, spin-polarised): from 57 s (bands at 40 k-points) to 2.7 min (bands at 160 k-points) on 16 vCPUs (AMD EPYC), summing to 30 min.", "BoltzTraP2, band interpolation and Boltzmann transport, 5 runs (26 atoms): from 3 s (18 bands, 40 irreducible k-points) to 15 s (19 bands, 1,392 irreducible k-points) on 4 vCPUs, summing to 31 s.", "Together these used 8.2 vCPU-hours."]}}